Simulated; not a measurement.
{"formula": "ZrNb3B4", "space_group": "Pmm2", "property": "plasma frequency and Fermi velocity", "method": {"name": "r²SCAN", "program": "The DFT code and BoltzTraP2 26.3.1", "known_error": "In our tests on 28 metals, its plasma frequencies missed the measured ones by 13% in the median and were mostly too high, most of all in the magnets Fe and FeSn, at 1.7 and 2.6 times the measured."}, "notes": ["BoltzTraP2 interpolated the bands from 2400 irreducible k-points. The sums over the Fermi surface are at 300 K, without spin–orbit coupling. The plasma frequency is Drude's, unscreened. All electrons are taken to have one mean free path λ, which isn't calculated. Correlations that make electrons heavier are left out."], "values": {"plasma_frequency_eV": 3.6, "rms_fermi_velocity_1e5_m_per_s": 4.92, "resistivity_times_mean_free_path_1e-16_ohm_m2": 19.9, "lowest_plasma_frequency_eV": 2.8, "highest_plasma_frequency_eV": 4.46, "resistivity_times_mean_free_path_along_best_axis_1e-16_ohm_m2": 13.7, "resistivity_times_mean_free_path_along_worst_axis_1e-16_ohm_m2": 29.9}, "structure": {"cell": {"a": 3.183, "b": 3.341, "c": 8.965}, "sites": [["Zr", "1a", 0, 0, 0], ["Nb", "1b", 0, 0.5, 0.4984], ["Nb", "1c", 0.5, 0, 0.7034], ["Nb", "1d", 0.5, 0.5, 0.217], ["B", "1a", 0, 0, 0.3001], ["B", "1b", 0, 0.5, 0.7882], ["B", "1c", 0.5, 0, 0.4132], ["B", "1d", 0.5, 0.5, 0.8958]], "relaxed_in": "r²SCAN", "starting_structure": "a guess, made by putting other elements into a structure that a learned potential had relaxed, and scaling its cell"}, "ground_state": {"method": "r²SCAN", "program": "dft", "energy_above_hull_meV_per_atom": 27, "magnetic_order": "none"}, "notes_on_the_results": {"notes": ["The plasma frequency is 4.46 eV along a, 3.34 along b and 2.80 along c, with a root mean square of 3.60. On their own k-mesh, these sums have 0.24 states per eV and atom at the Fermi level.", "The resistivity times λ is 13.7 × 10⁻¹⁶ Ω m² along a, 22.5 along b and 29.9 along c, with a harmonic mean of 19.9."]}, "run_times": {"this_property": ["r²SCAN single point with band energies (8 atoms, 432 k-points, bands at 150 k-points): 22 s on 4 vCPUs (AMD EPYC).", "r²SCAN single point with band energies, 6 runs (8 atoms, 432 k-points): from 7 s (bands at 360 k-points) to 31 s (bands at 2,400 k-points) on 16 vCPUs (AMD EPYC), summing to 88 s.", "BoltzTraP2, band interpolation and Boltzmann transport, 4 runs (8 atoms): from 3 s (5 bands, 150 irreducible k-points) to 43 s (6 bands, 2,400 irreducible k-points) on 4 vCPUs (AMD EPYC), summing to 61 s.", "Together these used 29 vCPU-minutes."]}}